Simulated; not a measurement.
{"material": "P6₃/mmc Pt₂B(0001) on R-3c LaAlO₃(11-20)", "family": "metals on semiconductors and insulators", "design": {"substrate": "LaAlO3", "film": "Pt2B", "fit": 1}, "method": "One abrupt interface between two stoichiometric slabs in vacuum, at 0 K, with the film strained to the substrate. Indices are on the axes of each space group's standard setting. Each crystal was relaxed beforehand in r²SCAN+rVV10 in VASP. The learned potential PET-MAD ranked its faces and endings, and with D3 chose the arrangement, and but for magnetic metals and some other magnets set the film's thinning and inner displacements and each slab's far face, which DFT holds as they are. r²SCAN+rVV10 in our DFT code (PAW, 480 eV, dipole correction) relaxed up to 6 Å on each side of the interface, and the same atoms of each slab alone, for up to three pairs of endings. The values are those of the pair with the highest work of separation less the cost of its two cuts, which is the potential's less what the bare slabs gain in DFT. Band edges are those of the unstrained bulk crystals in HSE06, plus any spin–orbit shift from r²SCAN in VASP, lined up by the atoms' potentials in each slab's middle, and followed to the interface along any field there.", "check_against_measurements": {"summary": "The barriers were compared with published measurements on 249 pairs, whatever face was measured and with a pair's two barriers related by its measured gap, and were 0.45 eV off for electrons and 0.53 for holes (root mean square), with the largest misses on wide gaps. Their differences between two substrates under one metal beat predicting none, though for electrons only narrowly without the gaps of over 5 eV, but those between two metals on one substrate didn't: they were 0.44 eV off against 0.38, though 70% of those measured at 0.2 eV or more had the right sign. The works were compared with those of 62 pairs, mostly from liquid drops on ceramics or glass and then raised by 28% (the median by which the solid metals' calculated surface energies exceed their liquids' measured surface tensions), and were 0.76 J/m² too high on average, most of all on nitrides, SiC and diamond, and their differences were worse than predicting none (1.04 against 0.54 J/m²). The dipole is unchecked. Where two metals' barriers were calculated to differ by 0.65 eV or more, the measured difference was typically a third of that, so a ranking of metals is the calculation's, and may not hold in real contacts. The 25 electron barriers that were calculated at 0.6 eV or less, with 1.5 eV or more for holes, were 0.5 eV too low on average. About a fifth of the library was added after this comparison: most of its magnets, ordered alloys and semimetals, every crystal of over 24 atoms, and those with Pr, Nd or a noble gas. Eleven electron barriers with those metals, seven of them Cr's, were then 0.77 eV off, or 0.43 without Cr on BN, which was 2.2 eV too low. Three more were stopped unfinished.", "properties": {"electron barrier": {"bar": "missed, with an error in a change of substrate of 0.63 eV, against a bar of 0.40 and 1.31 for predicting no change", "least_change_taken_as_resolved": "0.65 eV"}, "hole barrier": {"bar": "missed, with an error in a change of substrate of 0.80 eV, against a bar of 0.40 and 1.71 for predicting no change", "least_change_taken_as_resolved": "0.8 eV"}}, "failed": {"a barrier's change between two metals on one substrate": "an error of 0.44 eV, against a bar of 0.40 and 0.38 for predicting no change", "work of separation": "an error in a change of 1.04 J/m², against a bar of 0.45 and 0.54 for predicting no change"}}, "known_limit": "Against measurements of liquid metals on crystals with a gap, this method's works of separation did worse than predicting no change. They are those of ideal, clean faces, and can be many times the measured ones, above all on diamond, SiC and nitrides.", "warnings": ["Nothing tests how far the two crystals would react in time, or whether this interface could be grown. Other faces, endings or oxygen contents can give very different values."], "caution": "Some of these results are doubtful; see the notes after them.", "substrate": {"formula": "LaAlO3", "space_group": "R-3c", "lattice_lengths_A": [5.35, 5.35, 13.066], "face": "(11-20)", "cells_in_the_ending": 1, "outer_planes_before_relaxing": "O₂, La₂Al₂O at 1.2 Å, O at 1.4 Å, O₄ at 2.6 Å (the cut goes through a plane of O₄, and leaves it partly filled, with O₂)", "on_the_relaxed_bare_face": "each element's outermost atom lies at a depth of 0.0 Å for O, 0.9 Å for La and 1.1 Å for Al", "hse06_gap_eV": 5.24, "r2scan_rvv10_gap_without_spin_orbit_coupling_eV": 4.34, "spin_orbit_coupling_included": true, "bare_ionisation_energy_eV": 7.54, "bare_electron_affinity_eV": 2.3}, "film": {"formula": "Pt2B", "space_group": "P6_3/mmc", "lattice_lengths_A": [2.923, 2.923, 10.326], "face": "(0001)", "cells_in_the_ending": 1, "outer_planes_before_relaxing": "Pt, B at 1.4 Å, Pt at 2.8 Å", "on_the_relaxed_bare_face": "each element's outermost atom lies at a depth of 0.0 Å for Pt and 1.4 Å for B", "note": "The lattice lengths are the unstrained crystal's, and the bare levels the strained film's.", "bare_work_function_eV": 5.42}, "fit": "11 cells of Pt₂B(0001) on 2 of LaAlO₃(11-20), with [5-4-10] along [2-201], in 80.7 Å² and 239 atoms; the film is strained by +2.7% and −3.4% in the plane and +0.5% along its normal", "values": {"electron_barrier_eV": 1.83, "hole_barrier_eV": 3.41, "work_of_separation_J_per_m2": 1.33, "shortest_distance_across_A": 2.07, "interface_dipole_eV": 1.29}, "standard_errors": {}, "definitions": {"electron_barrier_eV": "The substrate's conduction edge less the Fermi level.", "hole_barrier_eV": "The Fermi level less the substrate's valence edge.", "work_of_separation_J_per_m2": "The energy to part the interface into two relaxed slabs, with the film still strained.", "shortest_distance_across_A": "The shortest distance between an atom of the substrate and one of the film.", "interface_dipole_eV": "How far joining raises the film's levels against the substrate's, from where a common vacuum level puts them."}, "search": ["the learned potential PET-MAD, with D3's dispersion, relaxed 32 placings of 3 pairs of endings, and has a work of separation of 1.34 J/m² for this one", "LaAlO₃ ends, before relaxing and in one cell of its face, in O₂, La₂Al₂O at 1.2 Å, O at 1.4 Å, O₄ at 2.6 Å (the cut goes through a plane of O₄, and leaves it partly filled, with O₂)", "Pt₂B ends, before relaxing and in one cell of its face, in Pt, B at 1.4 Å, Pt at 2.8 Å"], "other_endings": ["in the same DFT with LaAlO₃ ending in O₂, La₂Al₂O at 1.4 Å, O at 1.6 Å, O₄ at 2.8 Å (the cut goes through a plane of O₄, and leaves it partly filled, with O₂), which ranks 0.10 J/m² behind: electron barrier 1.79 eV, hole barrier 3.45 eV, dipole +1.23 eV and work of separation 1.34 J/m², with a bare ionisation energy of 7.64 eV for LaAlO₃ and Pt–O nearest across (its joined cell's furthest atom, of O, moved 0.58 Å)", "in the same DFT with LaAlO₃ ending in O₂, La₂Al₂O at 1.4 Å, O at 1.6 Å, O₄ at 2.8 Å (the cut goes through a plane of O₄, and leaves it partly filled, with O₂), which ranks 0.11 J/m² behind: electron barrier 1.94 eV, hole barrier 3.31 eV, dipole +1.29 eV and work of separation 1.38 J/m², with a bare ionisation energy of 7.44 eV for LaAlO₃ and Pt–O nearest across (its joined cell's furthest atom, of O, moved 0.37 Å)"], "bonding": "shortest distance across 2.07 Å (Pt–O, the film's atom first); contacts within 1.17 times their covalent radii and 0.7 Å of both atoms' shortest: Pt–O 5.0 per nm² at 2.07–2.10 Å, Pt–La 3.7 per nm² at 3.07–3.42 Å", "structure": {"cell_A": [[-0.02, 7.558, 0.0], [-10.679, 0.0, 0.0], [0.0, 0.0, 48.0]], "symbols": "O O O La La Al Al O O O O O O La La Al Al O O O O O O La La Al Al O O O O O O La La Al Al O O O O O O La La Al Al O O O O O O La La Al Al O O O O O O La La Al Al O O O O O O La La Al Al O O O O O O La La Al Al O O O O O O La La Al Al O O O O O O La La Al Al O O O O O O La La Al Al O O O O O O La La Al Al O O O O O O La La Al Al O O O Pt B Pt Pt B Pt Pt B Pt Pt B Pt Pt B Pt Pt B Pt Pt B Pt Pt B Pt Pt B Pt Pt B Pt Pt B Pt Pt B Pt Pt B Pt Pt B Pt Pt B Pt Pt B Pt Pt B Pt Pt B Pt Pt B Pt Pt B Pt Pt B Pt Pt B Pt Pt B Pt Pt B Pt Pt B Pt Pt B Pt Pt B Pt Pt B Pt Pt B Pt Pt B Pt Pt B Pt Pt B Pt Pt B Pt", "substrate_atoms": 140, "positions_from_the_learned_potential_A": [[-3.68, 3.76, 7.38], [-1.68, 0.02, 7.38], [-10.69, 5.67, 8.29], [-2.69, 5.67, 8.31], [-2.68, 1.89, 8.35], [-0.23, 7.54, 8.47], [-10.48, 3.8, 8.47], [-10.68, 1.89, 8.41], [-1.45, 3.82, 9.48], [-3.92, 7.51, 9.49], [-1.21, 7.5, 9.98], [-4.16, 3.83, 9.98], [-2.67, 1.89, 10.97], [-10.68, 1.89, 11.07], [-10.69, 5.67, 11.09], [-2.68, 3.77, 11.07], [-2.67, 0.01, 11.07], [-2.69, 5.67, 11.16], [-4.12, 0.08, 12.29], [-1.23, 3.7, 12.28], [-3.88, 3.69, 12.55], [-1.47, 0.09, 12.55], [-0.02, 5.67, 13.6], [-2.68, 5.67, 13.75], [-2.67, 1.89, 13.75], [-0.02, 7.56, 13.75], [-0.01, 3.78, 13.75], [-0.01, 1.89, 13.9], [-1.42, 3.89, 15.01], [-3.95, 7.45, 15.01], [-1.28, 7.45, 15.16], [-4.09, 3.89, 15.16], [-2.67, 1.89, 16.27], [-0.01, 1.89, 16.42], [-0.02, 5.67, 16.42], [-2.68, 3.78, 16.42], [-2.69, 7.56, 16.42], [-2.68, 5.67, 16.57], [-4.08, 0.11, 17.68], [-1.27, 3.67, 17.68], [-3.94, 3.67, 17.84], [-1.41, 0.11, 17.84], [-0.02, 5.67, 18.95], [-2.68, 5.67, 19.1], [-2.67, 1.89, 19.1], [-0.02, 7.56, 19.1], [-0.01, 3.78, 19.1], [-0.01, 1.89, 19.25], [-1.46, 3.86, 20.32], [-3.91, 7.47, 20.31], [-1.25, 7.48, 20.56], [-4.12, 3.85, 20.56], [-2.68, 1.89, 21.7], [-10.68, 1.89, 21.74], [-0.02, 5.66, 21.76], [-2.67, 3.79, 21.77], [-2.7, 7.55, 21.77], [-2.68, 5.67, 21.87], [-4.15, 0.06, 22.9], [-1.2, 3.71, 22.9], [-3.88, 3.75, 23.33], [-1.47, 0.04, 23.32], [-0.06, 5.66, 24.32], [-2.69, 5.67, 24.5], [-2.68, 1.9, 24.43], [-5.23, 0.03, 24.4], [-0.12, 3.76, 24.4], [-5.35, 1.91, 24.46], [-1.65, 3.76, 25.43], [-3.69, 0.04, 25.43], [-9.02, 3.76, 7.38], [-7.02, 0.02, 7.38], [-5.35, 5.67, 8.29], [-8.03, 5.67, 8.31], [-8.02, 1.89, 8.35], [-5.57, 7.54, 8.47], [-5.14, 3.8, 8.47], [-5.34, 1.89, 8.41], [-6.79, 3.82, 9.48], [-9.26, 7.51, 9.49], [-6.55, 7.5, 9.98], [-9.5, 3.83, 9.98], [-8.01, 1.89, 10.97], [-5.34, 1.89, 11.07], [-5.35, 5.67, 11.09], [-8.02, 3.77, 11.07], [-8.01, 0.01, 11.07], [-8.03, 5.67, 11.16], [-9.46, 0.08, 12.29], [-6.57, 3.7, 12.28], [-9.22, 3.69, 12.55], [-6.81, 0.09, 12.55], [-5.35, 5.67, 13.6], [-8.02, 5.67, 13.75], [-8.01, 1.89, 13.75], [-5.36, 7.56, 13.75], [-5.35, 3.78, 13.75], [-5.34, 1.89, 13.9], [-6.76, 3.89, 15.01], [-9.29, 7.45, 15.01], [-6.62, 7.45, 15.16], [-9.43, 3.89, 15.16], [-8.01, 1.89, 16.27], [-5.34, 1.89, 16.42], [-5.35, 5.67, 16.42], [-8.02, 3.78, 16.42], [-8.03, 7.56, 16.42], [-8.02, 5.67, 16.57], [-9.42, 0.11, 17.68], [-6.61, 3.67, 17.68], [-9.28, 3.67, 17.84], [-6.75, 0.11, 17.84], [-5.35, 5.67, 18.95], [-8.02, 5.67, 19.1], [-8.01, 1.89, 19.1], [-5.36, 7.56, 19.1], [-5.35, 3.78, 19.1], [-5.34, 1.89, 19.25], [-6.8, 3.86, 20.31], [-9.25, 7.47, 20.31], [-6.59, 7.48, 20.57], [-9.46, 3.85, 20.57], [-8.01, 1.89, 21.69], [-5.35, 1.89, 21.75], [-5.35, 5.68, 21.76], [-8.01, 3.78, 21.78], [-8.04, 7.55, 21.78], [-8.03, 5.67, 21.88], [-9.48, 0.04, 22.89], [-6.55, 3.74, 22.9], [-9.21, 3.73, 23.38], [-6.82, 0.05, 23.38], [-5.32, 5.68, 24.34], [-8.02, 5.66, 24.45], [-8.02, 1.89, 24.59], [-10.6, 7.55, 24.34], [-5.46, 3.79, 24.35], [-10.68, 1.86, 24.47], [-6.89, 3.86, 25.47], [-9.16, 7.45, 25.45], [-9.02, 6.76, 40.62], [-10.29, 5.67, 39.27], [-9.01, 6.78, 37.82], [-10.28, 5.72, 35.44], [-9.0, 6.81, 34.04], [-10.28, 5.72, 32.65], [-9.02, 6.77, 30.18], [-10.28, 5.63, 28.86], [-9.06, 6.81, 27.43], [-0.27, 1.26, 40.62], [-1.54, 0.17, 39.27], [-0.26, 1.28, 37.82], [-1.53, 0.22, 35.44], [-0.25, 1.31, 34.04], [-1.53, 0.22, 32.65], [-0.29, 1.28, 30.34], [-1.55, 0.17, 28.87], [-0.33, 1.26, 27.54], [-9.98, 4.01, 40.62], [-0.57, 2.92, 39.27], [-9.98, 4.03, 37.82], [-0.56, 2.97, 35.44], [-9.97, 4.06, 34.04], [-0.56, 2.97, 32.65], [-10.0, 4.02, 30.3], [-0.52, 2.91, 28.87], [-9.93, 4.0, 27.47], [-3.18, 0.57, 40.62], [-4.47, 7.04, 39.27], [-3.17, 0.6, 37.82], [-4.46, 7.09, 35.44], [-3.16, 0.63, 34.04], [-4.46, 7.09, 32.65], [-3.22, 0.55, 30.17], [-4.57, 6.98, 28.89], [-3.23, 0.48, 27.42], [-2.21, 3.32, 40.62], [-3.48, 2.24, 39.27], [-2.21, 3.34, 37.82], [-3.47, 2.28, 35.44], [-2.2, 3.38, 34.04], [-3.47, 2.28, 32.65], [-2.23, 3.33, 30.18], [-3.44, 2.21, 28.8], [-2.15, 3.37, 27.43], [-1.25, 6.07, 40.62], [-2.52, 4.98, 39.27], [-1.24, 6.09, 37.82], [-2.51, 5.03, 35.44], [-1.23, 6.12, 34.04], [-2.51, 5.03, 32.65], [-1.24, 6.09, 30.33], [-2.54, 5.04, 28.91], [-1.25, 6.1, 27.55], [-6.11, 7.44, 40.62], [-7.38, 6.36, 39.27], [-6.1, 7.47, 37.82], [-7.37, 6.4, 35.44], [-6.09, 7.5, 34.04], [-7.37, 6.4, 32.65], [-6.16, 7.42, 30.28], [-7.4, 6.29, 28.79], [-6.16, 7.41, 27.46], [-5.12, 2.63, 40.62], [-6.4, 1.55, 39.27], [-5.12, 2.66, 37.82], [-6.38, 1.59, 35.44], [-5.11, 2.69, 34.04], [-6.38, 1.59, 32.65], [-5.13, 2.6, 30.31], [-6.36, 1.5, 28.88], [-5.05, 2.61, 27.52], [-4.16, 5.38, 40.62], [-5.43, 4.3, 39.27], [-4.16, 5.4, 37.82], [-5.42, 4.34, 35.44], [-4.15, 5.44, 34.04], [-5.42, 4.34, 32.65], [-4.18, 5.37, 30.35], [-5.39, 4.22, 28.9], [-4.17, 5.33, 27.56], [-8.04, 1.95, 40.62], [-9.31, 0.86, 39.27], [-8.03, 1.97, 37.82], [-9.29, 0.91, 35.44], [-8.02, 2.0, 34.04], [-9.29, 0.91, 32.65], [-8.03, 1.96, 30.37], [-9.36, 0.93, 28.95], [-8.04, 1.93, 27.63], [-7.07, 4.7, 40.62], [-8.34, 3.61, 39.27], [-7.07, 4.72, 37.82], [-8.33, 3.65, 35.44], [-7.06, 4.75, 34.04], [-8.33, 3.65, 32.65], [-7.06, 4.67, 30.2], [-8.39, 3.59, 28.91], [-7.06, 4.62, 27.44]], "relaxed_positions_A": [[-3.68, 3.76, 7.38], [-1.68, 0.02, 7.38], [-10.69, 5.67, 8.29], [-2.69, 5.67, 8.31], [-2.68, 1.89, 8.35], [-0.23, 7.54, 8.47], [-10.48, 3.8, 8.47], [-10.68, 1.89, 8.41], [-1.45, 3.82, 9.48], [-3.92, 7.51, 9.49], [-1.21, 7.5, 9.98], [-4.16, 3.83, 9.98], [-2.67, 1.89, 10.97], [-10.68, 1.89, 11.07], [-10.69, 5.67, 11.09], [-2.68, 3.77, 11.07], [-2.67, 0.01, 11.07], [-2.69, 5.67, 11.16], [-4.12, 0.08, 12.29], [-1.23, 3.7, 12.28], [-3.88, 3.69, 12.55], [-1.47, 0.09, 12.55], [-0.02, 5.67, 13.6], [-2.68, 5.67, 13.75], [-2.67, 1.89, 13.75], [-0.02, 7.56, 13.75], [-0.01, 3.78, 13.75], [-0.01, 1.89, 13.9], [-1.42, 3.89, 15.01], [-3.95, 7.45, 15.01], [-1.28, 7.45, 15.16], [-4.09, 3.89, 15.16], [-2.67, 1.89, 16.27], [-0.01, 1.89, 16.42], [-0.02, 5.67, 16.42], [-2.68, 3.78, 16.42], [-2.69, 7.56, 16.42], [-2.68, 5.67, 16.57], [-4.08, 0.11, 17.68], [-1.27, 3.67, 17.68], [-3.94, 3.67, 17.84], [-1.41, 0.11, 17.84], [-0.02, 5.67, 18.95], [-2.68, 5.67, 19.1], [-2.67, 1.89, 19.1], [-0.02, 7.56, 19.1], [-0.01, 3.78, 19.1], [-0.01, 1.89, 19.25], [-1.47, 3.87, 20.31], [-3.9, 7.47, 20.31], [-1.25, 7.48, 20.56], [-4.13, 3.86, 20.57], [-2.68, 1.89, 21.7], [-10.67, 1.89, 21.77], [-0.03, 5.66, 21.78], [-2.67, 3.79, 21.78], [-2.7, 7.55, 21.78], [-2.69, 5.67, 21.88], [-4.16, 0.07, 22.92], [-1.2, 3.71, 22.92], [-3.88, 3.75, 23.34], [-1.47, 0.03, 23.34], [-0.06, 5.65, 24.32], [-2.69, 5.67, 24.51], [-2.67, 1.89, 24.43], [-5.23, 0.03, 24.42], [-0.12, 3.75, 24.42], [-5.36, 1.92, 24.46], [-1.66, 3.74, 25.44], [-3.69, 0.05, 25.44], [-9.02, 3.76, 7.38], [-7.02, 0.02, 7.38], [-5.35, 5.67, 8.29], [-8.03, 5.67, 8.31], [-8.02, 1.89, 8.35], [-5.57, 7.54, 8.47], [-5.14, 3.8, 8.47], [-5.34, 1.89, 8.41], [-6.79, 3.82, 9.48], [-9.26, 7.51, 9.49], [-6.55, 7.5, 9.98], [-9.5, 3.83, 9.98], [-8.01, 1.89, 10.97], [-5.34, 1.89, 11.07], [-5.35, 5.67, 11.09], [-8.02, 3.77, 11.07], [-8.01, 0.01, 11.07], [-8.03, 5.67, 11.16], [-9.46, 0.08, 12.29], [-6.57, 3.7, 12.28], [-9.22, 3.69, 12.55], [-6.81, 0.09, 12.55], [-5.35, 5.67, 13.6], [-8.02, 5.67, 13.75], [-8.01, 1.89, 13.75], [-5.36, 7.56, 13.75], [-5.35, 3.78, 13.75], [-5.34, 1.89, 13.9], [-6.76, 3.89, 15.01], [-9.29, 7.45, 15.01], [-6.62, 7.45, 15.16], [-9.43, 3.89, 15.16], [-8.01, 1.89, 16.27], [-5.34, 1.89, 16.42], [-5.35, 5.67, 16.42], [-8.02, 3.78, 16.42], [-8.03, 7.56, 16.42], [-8.02, 5.67, 16.57], [-9.42, 0.11, 17.68], [-6.61, 3.67, 17.68], [-9.28, 3.67, 17.84], [-6.75, 0.11, 17.84], [-5.35, 5.67, 18.95], [-8.02, 5.67, 19.1], [-8.01, 1.89, 19.1], [-5.36, 7.56, 19.1], [-5.35, 3.78, 19.1], [-5.34, 1.89, 19.25], [-6.81, 3.86, 20.31], [-9.24, 7.47, 20.31], [-6.58, 7.48, 20.57], [-9.47, 3.85, 20.57], [-8.01, 1.89, 21.68], [-5.36, 1.89, 21.77], [-5.35, 5.68, 21.78], [-8.01, 3.78, 21.78], [-8.04, 7.55, 21.78], [-8.02, 5.67, 21.87], [-9.49, 0.03, 22.91], [-6.55, 3.75, 22.91], [-9.21, 3.72, 23.36], [-6.82, 0.06, 23.36], [-5.32, 5.69, 24.34], [-8.02, 5.66, 24.44], [-8.02, 1.89, 24.58], [-10.59, 7.54, 24.36], [-5.46, 3.79, 24.37], [-10.67, 1.86, 24.46], [-6.9, 3.88, 25.48], [-9.14, 7.44, 25.46], [-9.04, 6.76, 40.64], [-10.31, 5.67, 39.29], [-9.03, 6.78, 37.84], [-10.3, 5.72, 35.46], [-9.02, 6.81, 34.07], [-10.3, 5.72, 32.67], [-9.01, 6.76, 30.17], [-10.29, 5.63, 28.88], [-9.06, 6.85, 27.45], [-0.29, 1.26, 40.64], [-1.56, 0.18, 39.29], [-0.28, 1.29, 37.84], [-1.55, 0.22, 35.46], [-0.27, 1.32, 34.07], [-1.55, 0.22, 32.67], [-0.28, 1.26, 30.35], [-1.55, 0.19, 28.91], [-0.35, 1.28, 27.52], [-10.0, 4.01, 40.64], [-0.6, 2.93, 39.29], [-10.0, 4.03, 37.84], [-0.58, 2.97, 35.46], [-9.99, 4.07, 34.07], [-0.58, 2.97, 32.67], [-10.0, 4.01, 30.31], [-0.52, 2.91, 28.92], [-9.9, 4.02, 27.48], [-3.2, 0.58, 40.64], [-4.49, 7.05, 39.29], [-3.19, 0.6, 37.84], [-4.48, 7.09, 35.46], [-3.18, 0.63, 34.07], [-4.48, 7.09, 32.67], [-3.22, 0.54, 30.16], [-4.57, 6.95, 28.93], [-3.29, 0.46, 27.44], [-2.24, 3.33, 40.64], [-3.51, 2.24, 39.29], [-2.23, 3.35, 37.84], [-3.49, 2.28, 35.46], [-2.22, 3.38, 34.07], [-3.49, 2.28, 32.67], [-2.24, 3.31, 30.16], [-3.43, 2.21, 28.77], [-2.06, 3.44, 27.44], [-1.27, 6.07, 40.64], [-2.54, 4.99, 39.29], [-1.27, 6.1, 37.84], [-2.53, 5.03, 35.46], [-1.26, 6.13, 34.07], [-2.53, 5.03, 32.67], [-1.23, 6.09, 30.33], [-2.52, 5.04, 28.94], [-1.22, 6.16, 27.54], [-6.13, 7.45, 40.64], [-7.4, 6.36, 39.29], [-6.12, 7.47, 37.84], [-7.39, 6.41, 35.46], [-6.11, 7.5, 34.07], [-7.39, 6.41, 32.67], [-6.15, 7.4, 30.31], [-7.4, 6.28, 28.79], [-6.16, 7.42, 27.49], [-5.15, 2.64, 40.64], [-6.42, 1.55, 39.29], [-5.14, 2.66, 37.84], [-6.41, 1.6, 35.46], [-5.13, 2.69, 34.07], [-6.41, 1.6, 32.67], [-5.12, 2.58, 30.32], [-6.36, 1.49, 28.92], [-5.01, 2.63, 27.48], [-4.18, 5.39, 40.64], [-5.45, 4.3, 39.29], [-4.18, 5.41, 37.84], [-5.44, 4.35, 35.46], [-4.17, 5.44, 34.07], [-5.44, 4.35, 32.67], [-4.17, 5.36, 30.36], [-5.38, 4.21, 28.93], [-4.15, 5.3, 27.57], [-8.06, 1.95, 40.64], [-9.33, 0.86, 39.29], [-8.05, 1.97, 37.84], [-9.32, 0.91, 35.46], [-8.04, 2.01, 34.07], [-9.32, 0.91, 32.67], [-8.02, 1.94, 30.38], [-9.36, 0.92, 28.95], [-8.02, 1.92, 27.66], [-7.09, 4.7, 40.64], [-8.36, 3.61, 39.29], [-7.09, 4.72, 37.84], [-8.35, 3.66, 35.46], [-7.08, 4.75, 34.07], [-8.35, 3.66, 32.67], [-7.05, 4.65, 30.2], [-8.4, 3.58, 28.96], [-7.03, 4.57, 27.46]], "largest_force_eV_per_A": 0.027}, "notes_on_the_results": {"warnings": ["LaAlO₃'s bare levels, and so the dipole, are those of its partly filled plane, and may be far from a real surface's. So may the line-up, where the crystals hardly bond."]}, "run_times": ["structure search with the learned potential PET-MAD and D3 (239 atoms): 577 s on 16 vCPUs (AMD EPYC).", "r²SCAN+rVV10 potentials and edges of a bulk crystal in our DFT code (10 atoms): 9 s on 16 vCPUs (Intel Xeon).", "HSE06 band edges of a bulk crystal in our DFT code (10 atoms): 6 s on 16 vCPUs (AMD EPYC).", "r²SCAN+rVV10 relaxation of a slab in our DFT code, 7 runs (99 to 239 atoms): 84 to 1,708 s each on 16 vCPUs (Intel Xeon).", "r²SCAN+rVV10 single point of a slab in our DFT code, 3 runs (239 atoms): 405 to 581 s each on 60 vCPUs (Intel Xeon).", "r²SCAN+rVV10 single point of a slab in our DFT code, 4 runs (99 to 140 atoms): 171 to 235 s each on 16 vCPUs (AMD EPYC, Intel Xeon)."]}